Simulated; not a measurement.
{"formula": "Fr4Ag3F10", "space_group": "I4/mmm", "property": "magnetic ground state among collinear orders", "method": {"name": "r²SCAN", "program": "dft", "known_error": "On oxides and halides that come out as metals without a U in our tests, it told rightly whether a magnet has a net moment or is an antiferromagnet in 25 of 44, and gave moments to 32 of 38 that have no magnetic order."}, "notes": ["The moments are spins alone, and a site's is that within a sphere whose radius is about 0.4 of its atom's shortest bond.", "A label such as Ag1 counts that element's sites, in the structure's order.", "The values with spin–orbit coupling rest on a further run, with no atom moved and the spins started along c. All the others leave it out.", "Rough estimates, from structures that learned potentials relaxed, put some other structures of this formula higher, and DFT didn't calculate them.", "Nearly all the compounds of Fr from which the hull is built are copies of like elements' compounds, so a missing competing phase is likelier than usual.", "Without a U, r²SCAN can turn an insulating oxide or halide with moments into a metal.", "r²SCAN can give a metal moments that are too large, or that the real one lacks, and can choose the wrong order."], "caution": "Some of these results are doubtful; see the notes after them.", "structure": {"cell": {"a": 4.507, "c": 32.547}, "sites": [["Fr", "4e", 0, 0, 0.298], ["Fr", "4e", 0, 0, 0.4325], ["Ag", "2a", 0, 0, 0], ["Ag", "4e", 0, 0, 0.1355], ["F", "4c", 0, 0.5, 0], ["F", "4e", 0, 0, 0.0699], ["F", "4e", 0, 0, 0.201], ["F", "8g", 0, 0.5, 0.1367]], "relaxed_in": "r²SCAN", "starting_structure": "a guess, made by putting other elements into another crystal's structure, with its cell estimated from like compounds, by learned potentials and a fit to DFT's volumes"}, "values": {"magnetic_order": "ferromagnetic", "kind_of_order_is_decided_in_this_method": false, "net_moment_μB_per_formula_unit": 1.51, "magnetisation_T": 0.053, "site_moments_μB": {"Ag1": -0.11, "Ag2": 0.47, "F2": 0.05, "F3": 0.09, "F4": 0.11}, "spin_polarisation_at_fermi_level_percent": -7, "with_spin_orbit": {"sizes_of_spin_moments_μB": {"Ag": {"from": 0.17, "to": 0.42}}, "net_spin_moment_μB_per_formula_unit": 1.24}, "without_it_on_the_same_k_points": {"sizes_of_spin_moments_μB": {"Ag": {"from": 0.17, "to": 0.43}}, "net_spin_moment_μB_per_formula_unit": 1.26}, "list_of_orders": [{"order": "parallel spins", "energy_meV_per_magnetic_atom": 0}, {"order": "spins opposed in none of the Ag2–Ag2 pairs at 4.51 Å and all at 8.10 Å", "energy_meV_per_magnetic_atom": 0.1}, {"order": "spins opposed in half of the Ag2–Ag2 pairs at 4.51 Å and half at 8.10 Å (0.3 μB on only 2/3 of the Ag)", "energy_meV_per_magnetic_atom": 9.0}]}, "ground_state": {"method": "r²SCAN", "program": "dft", "energy_above_hull_meV_per_atom": 17}, "notes_on_the_results": {"notes": ["By their coarse meshes of k-points, the list's energies can be several meV off.", "The polarisation is averaged over about 0.1 eV, and is negative since it favours the minority spin.", "The magnetic order is undecided, since the lowest states are too close to rank with confidence. One of them has opposed spins and no net moment, and the values are for another. The pairs that F bridges at over 140° are Ag–F–Ag at 4.51 Å (178°).", "This is the lowest state found from 11 collinear starts. The list's distances and energies, per magnetic atom, are from rougher runs with fewer k-points, on the structure relaxed from parallel spins. With the full k-points, and relaxed only where that promised a gain, the best other state lies 0.1 meV per magnetic atom higher. The list leaves out further states, from +11.5 up. The atoms that count as magnetic here are 2/3 of the Ag."]}}